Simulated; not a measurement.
{"material": "Pm-3m VIr₃(111) on Pnma SnSe(100)", "family": "metals on semiconductors and insulators", "design": {"substrate": "SnSe", "film": "VIr3", "fit": 1}, "method": "One abrupt interface between two stoichiometric slabs in vacuum, at 0 K, with the film strained to the substrate. Indices are on the axes of each space group's standard setting. Each crystal was relaxed beforehand in r²SCAN+rVV10 in VASP. The learned potential PET-MAD ranked its faces and endings, and with D3 chose the arrangement, and but for magnetic metals and some other magnets set the film's thinning and inner displacements and each slab's far face, which DFT holds as they are. r²SCAN+rVV10 in our DFT code (PAW, 480 eV, dipole correction) relaxed up to 6 Å on each side of the interface, and the same atoms of each slab alone, for up to three pairs of endings. The values are those of the pair with the highest work of separation less the cost of its two cuts, which is the potential's less what the bare slabs gain in DFT. Band edges are those of the unstrained bulk crystals in HSE06, plus any spin–orbit shift from r²SCAN in VASP, lined up by the atoms' potentials in each slab's middle, and followed to the interface along any field there.", "check_against_measurements": {"summary": "The barriers were compared with published measurements on 249 pairs, whatever face was measured and with a pair's two barriers related by its measured gap, and were 0.45 eV off for electrons and 0.53 for holes (root mean square), with the largest misses on wide gaps. Their differences between two substrates under one metal beat predicting none, though for electrons only narrowly without the gaps of over 5 eV, but those between two metals on one substrate didn't: they were 0.44 eV off against 0.38, though 70% of those measured at 0.2 eV or more had the right sign. The works were compared with those of 62 pairs, mostly from liquid drops on ceramics or glass and then raised by 28% (the median by which the solid metals' calculated surface energies exceed their liquids' measured surface tensions), and were 0.76 J/m² too high on average, most of all on nitrides, SiC and diamond, and their differences were worse than predicting none (1.04 against 0.54 J/m²). The dipole is unchecked. Where two metals' barriers were calculated to differ by 0.65 eV or more, the measured difference was typically a third of that, so a ranking of metals is the calculation's, and may not hold in real contacts. The 25 electron barriers that were calculated at 0.6 eV or less, with 1.5 eV or more for holes, were 0.5 eV too low on average. About a fifth of the library was added after this comparison: most of its magnets, ordered alloys and semimetals, every crystal of over 24 atoms, and those with Pr, Nd or a noble gas. Eleven electron barriers with those metals, seven of them Cr's, were then 0.77 eV off, or 0.43 without Cr on BN, which was 2.2 eV too low. Three more were stopped unfinished.", "properties": {"electron barrier": {"bar": "missed, with an error in a change of substrate of 0.63 eV, against a bar of 0.40 and 1.31 for predicting no change", "least_change_taken_as_resolved": "0.65 eV"}, "hole barrier": {"bar": "missed, with an error in a change of substrate of 0.80 eV, against a bar of 0.40 and 1.71 for predicting no change", "least_change_taken_as_resolved": "0.8 eV"}}, "failed": {"a barrier's change between two metals on one substrate": "an error of 0.44 eV, against a bar of 0.40 and 0.38 for predicting no change", "work of separation": "an error in a change of 1.04 J/m², against a bar of 0.45 and 0.54 for predicting no change"}}, "known_limit": "Against measurements of liquid metals on crystals with a gap, this method's works of separation did worse than predicting no change. They are those of ideal, clean faces, and can be many times the measured ones, above all on diamond, SiC and nitrides.", "warnings": ["Nothing tests how far the two crystals would react in time, or whether this interface could be grown. Other faces, endings or oxygen contents can give very different values."], "substrate": {"formula": "SnSe", "space_group": "Pnma", "lattice_lengths_A": [11.486, 4.112, 4.608], "face": "(100)", "cells_in_the_ending": 1, "outer_planes_before_relaxing": "Sn, Se at 0.3 Å, Se at 2.7 Å", "on_the_relaxed_bare_face": "each element's outermost atom lies at a depth of 0.0 Å for Sn and 0.3 Å for Se", "hse06_gap_eV": 0.98, "r2scan_rvv10_gap_without_spin_orbit_coupling_eV": 0.84, "spin_orbit_coupling_included": true, "bare_ionisation_energy_eV": 4.73, "bare_electron_affinity_eV": 3.75}, "film": {"formula": "VIr3", "space_group": "Pm-3m", "lattice_lengths_A": [3.8, 3.8, 3.8], "face": "(111)", "cells_in_the_ending": 1, "outer_planes_before_relaxing": "VIr₃, VIr₃ at 2.2 Å", "on_the_relaxed_bare_face": "each element's outermost atom lies at a depth of 0.0 Å for Ir and 0.1 Å for V", "note": "The lattice lengths are the unstrained crystal's, and the bare levels the strained film's.", "bare_work_function_eV": 5.46}, "fit": "3 cells of VIr₃(111) on 4 of SnSe(100), with [11-2] along [001], in 75.8 Å² and 136 atoms; the film is strained by +2.0% and −1.0% in the plane and −0.1% along its normal", "values": {"electron_barrier_eV": 0.18, "hole_barrier_eV": 0.8, "work_of_separation_J_per_m2": 1.7, "shortest_distance_across_A": 2.58, "interface_dipole_eV": 1.54}, "standard_errors": {}, "definitions": {"electron_barrier_eV": "The substrate's conduction edge less the Fermi level.", "hole_barrier_eV": "The Fermi level less the substrate's valence edge.", "work_of_separation_J_per_m2": "The energy to part the interface into two relaxed slabs, with the film still strained.", "shortest_distance_across_A": "The shortest distance between an atom of the substrate and one of the film.", "interface_dipole_eV": "How far joining raises the film's levels against the substrate's, from where a common vacuum level puts them."}, "search": ["the learned potential PET-MAD, with D3's dispersion, relaxed 32 placings, and has a work of separation of 1.79 J/m² for this one", "SnSe ends, before relaxing and in one cell of its face, in Sn, Se at 0.3 Å, Se at 2.7 Å", "VIr₃ ends, before relaxing and in one cell of its face, in VIr₃, VIr₃ at 2.2 Å"], "other_endings": [], "bonding": "shortest distance across 2.58 Å (Ir–Sn, the film's atom first); contacts within 1.17 times their covalent radii and 0.7 Å of both atoms' shortest: Ir–Sn 9.2 per nm² at 2.58–2.72 Å, Ir–Se 2.6 per nm² at 2.64–2.65 Å, V–Se 2.6 per nm² at 2.95 Å, V–Sn 1.3 per nm² at 3.27 Å", "structure": {"cell_A": [[0.0, 9.216, 0.0], [-8.224, -4.608, 0.0], [0.0, 0.0, 48.0]], "symbols": "Sn Se Se Sn Sn Se Se Sn Sn Se Se Sn Sn Se Se Sn Sn Se Se Sn Sn Se Se Sn Sn Se Se Sn Sn Se Se Sn Sn Se Se Sn Sn Se Se Sn Sn Se Se Sn Sn Se Se Sn Sn Se Se Sn Sn Se Se Sn Sn Se Se Sn Sn Se Se Sn V Ir Ir Ir V Ir Ir Ir V Ir Ir Ir V Ir Ir Ir V Ir Ir Ir V Ir Ir Ir V Ir Ir Ir V Ir Ir Ir V Ir Ir Ir V Ir Ir Ir V Ir Ir Ir V Ir Ir Ir V Ir Ir Ir V Ir Ir Ir V Ir Ir Ir V Ir Ir Ir V Ir Ir Ir V Ir Ir Ir", "substrate_atoms": 64, "positions_from_the_learned_potential_A": [[-1.04, 4.13, 7.24], [-3.1, 2.27, 7.55], [-1.05, 4.58, 9.94], [-3.1, 1.81, 10.24], [-1.03, 2.87, 13.0], [-3.08, 0.09, 13.34], [-1.03, 2.39, 15.73], [-3.08, 0.56, 16.06], [-1.03, 4.04, 18.75], [-3.08, 2.22, 19.08], [-1.03, 4.52, 21.47], [-3.08, 1.74, 21.81], [-1.02, 2.88, 24.4], [-3.08, 0.13, 24.9], [-0.89, 2.42, 27.2], [-3.08, 0.62, 27.67], [-1.04, -0.48, 7.24], [-3.1, 6.88, 7.55], [-1.05, -0.03, 9.94], [-3.1, 6.42, 10.24], [-1.03, 7.48, 13.0], [-3.08, 4.7, 13.34], [-1.03, 7.0, 15.73], [-3.08, 5.17, 16.06], [-1.03, -0.56, 18.75], [-3.08, 6.82, 19.08], [-1.03, -0.09, 21.47], [-3.08, 6.35, 21.81], [-1.05, 7.53, 24.47], [-3.08, 4.68, 24.82], [-1.02, 6.93, 27.33], [-3.08, 4.83, 27.6], [-5.16, -0.48, 7.24], [-7.21, -2.34, 7.55], [-5.16, -0.03, 9.94], [-7.21, -2.8, 10.24], [-5.14, -1.74, 13.0], [-7.2, 4.7, 13.34], [-5.14, -2.22, 15.73], [-7.2, 5.17, 16.06], [-5.14, -0.56, 18.75], [-7.2, -2.39, 19.08], [-5.14, -0.09, 21.47], [-7.2, -2.87, 21.81], [-5.11, -1.68, 24.47], [-7.19, 4.73, 24.67], [-5.14, -2.28, 27.33], [-7.15, 5.12, 27.36], [-5.16, 4.13, 7.24], [-7.21, 2.27, 7.55], [-5.16, 4.58, 9.94], [-7.21, 1.81, 10.24], [-5.14, 2.87, 13.0], [-7.2, 0.09, 13.34], [-5.14, 2.39, 15.73], [-7.2, 0.56, 16.06], [-5.14, 4.04, 18.75], [-7.2, 2.22, 19.08], [-5.14, 4.52, 21.47], [-7.2, 1.74, 21.81], [-5.14, 2.88, 24.41], [-7.19, 0.12, 24.67], [-5.27, 2.41, 27.2], [-7.24, 0.5, 27.36], [-0.35, 8.43, 40.7], [-4.5, 6.1, 40.76], [-7.17, -3.12, 40.76], [-5.84, 3.84, 40.76], [-5.84, 5.36, 38.72], [-1.73, 7.67, 38.63], [-7.2, 3.06, 38.63], [-0.35, 0.77, 38.64], [-0.35, 2.31, 36.38], [-7.21, 4.61, 36.44], [-1.72, 0.0, 36.44], [-5.84, -2.29, 36.44], [-0.35, 8.47, 34.33], [-4.46, 6.16, 34.25], [-7.21, -3.05, 34.25], [-5.84, 3.86, 34.25], [-5.85, 5.42, 31.97], [-1.71, 7.7, 32.06], [-7.21, 3.09, 32.03], [-0.34, 0.8, 32.06], [-0.37, 2.36, 29.93], [-7.19, 4.67, 29.89], [-1.73, 0.06, 29.92], [-5.79, -2.24, 29.85], [-3.09, 3.82, 40.7], [-7.24, 1.49, 40.76], [-1.68, 6.1, 40.76], [-0.35, 3.84, 40.76], [-0.36, 5.36, 38.72], [-4.47, 3.06, 38.63], [-1.72, 3.06, 38.63], [-3.09, 5.37, 38.64], [-3.09, 6.92, 36.38], [-1.73, 4.61, 36.44], [-4.46, 4.61, 36.44], [-0.35, 6.92, 36.44], [-3.1, 3.85, 34.33], [-7.2, 1.56, 34.25], [-1.72, 6.16, 34.25], [-0.35, 3.86, 34.25], [-0.33, 5.42, 31.97], [-4.48, 3.1, 32.07], [-1.71, 3.1, 32.07], [-3.09, 5.4, 32.09], [-3.09, 6.99, 30.05], [-1.7, 4.68, 29.94], [-4.48, 4.68, 29.94], [-0.39, 6.97, 29.85], [-5.83, -0.79, 40.7], [-1.76, 1.49, 40.76], [-4.43, 1.49, 40.76], [-3.1, -0.77, 40.76], [-3.1, 0.76, 38.72], [-7.21, -1.55, 38.63], [-4.46, -1.55, 38.63], [-5.83, 0.77, 38.64], [-5.83, 2.31, 36.38], [-4.47, 0.0, 36.44], [-7.2, 0.0, 36.44], [-3.09, 2.31, 36.44], [-5.84, -0.75, 34.33], [-1.72, 1.55, 34.25], [-4.47, 1.55, 34.25], [-3.09, -0.74, 34.24], [-3.09, 0.8, 31.96], [-7.19, -1.52, 32.02], [-4.48, -1.52, 32.06], [-5.85, 0.79, 32.06], [-5.81, 2.37, 29.93], [-4.45, 0.06, 29.92], [-7.21, 0.06, 29.89], [-3.09, 2.37, 29.92]], "relaxed_positions_A": [[-1.04, 4.13, 7.24], [-3.1, 2.27, 7.55], [-1.05, 4.58, 9.94], [-3.1, 1.81, 10.24], [-1.03, 2.87, 13.0], [-3.08, 0.09, 13.34], [-1.03, 2.39, 15.73], [-3.08, 0.56, 16.06], [-1.03, 4.04, 18.75], [-3.08, 2.22, 19.08], [-1.03, 4.52, 21.47], [-3.08, 1.74, 21.81], [-1.01, 2.89, 24.35], [-3.06, 0.13, 25.02], [-0.81, 2.4, 27.07], [-3.1, 0.8, 27.76], [-1.04, -0.48, 7.24], [-3.1, 6.88, 7.55], [-1.05, -0.03, 9.94], [-3.1, 6.42, 10.24], [-1.03, 7.48, 13.0], [-3.08, 4.7, 13.34], [-1.03, 7.0, 15.73], [-3.08, 5.17, 16.06], [-1.03, -0.56, 18.75], [-3.08, 6.82, 19.08], [-1.03, -0.09, 21.47], [-3.08, 6.35, 21.81], [-1.05, 7.55, 24.55], [-3.08, 4.65, 24.85], [-1.1, 6.9, 27.34], [-3.09, 4.73, 27.67], [-5.16, -0.48, 7.24], [-7.21, -2.34, 7.55], [-5.16, -0.03, 9.94], [-7.21, -2.8, 10.24], [-5.14, -1.74, 13.0], [-7.2, 4.7, 13.34], [-5.14, -2.22, 15.73], [-7.2, 5.17, 16.06], [-5.14, -0.56, 18.75], [-7.2, -2.39, 19.08], [-5.14, -0.09, 21.47], [-7.2, -2.87, 21.81], [-5.09, -1.66, 24.55], [-7.18, 4.7, 24.68], [-5.06, -2.3, 27.35], [-7.08, 5.16, 27.4], [-5.16, 4.13, 7.24], [-7.21, 2.27, 7.55], [-5.16, 4.58, 9.94], [-7.21, 1.81, 10.24], [-5.14, 2.87, 13.0], [-7.2, 0.09, 13.34], [-5.14, 2.39, 15.73], [-7.2, 0.56, 16.06], [-5.14, 4.04, 18.75], [-7.2, 2.22, 19.08], [-5.14, 4.52, 21.47], [-7.2, 1.74, 21.81], [-5.15, 2.88, 24.35], [-7.18, 0.1, 24.66], [-5.35, 2.37, 27.07], [-7.32, 0.51, 27.39], [-0.34, 8.42, 40.73], [-4.5, 6.09, 40.79], [-7.16, -3.12, 40.79], [-5.83, 3.83, 40.79], [-5.84, 5.36, 38.76], [-1.72, 7.67, 38.66], [-7.2, 3.06, 38.67], [-0.35, 0.76, 38.67], [-0.34, 2.3, 36.42], [-7.21, 4.61, 36.48], [-1.71, 0.0, 36.48], [-5.83, -2.3, 36.47], [-0.35, 8.47, 34.37], [-4.46, 6.16, 34.28], [-7.2, -3.05, 34.27], [-5.84, 3.86, 34.28], [-5.86, 5.43, 31.98], [-1.74, 7.71, 32.09], [-7.2, 3.09, 32.05], [-0.35, 0.82, 32.08], [-0.37, 2.39, 29.99], [-7.2, 4.67, 29.93], [-1.74, 0.07, 29.96], [-5.79, -2.24, 29.89], [-3.08, 3.82, 40.73], [-7.24, 1.48, 40.79], [-1.68, 6.1, 40.79], [-0.35, 3.83, 40.79], [-0.35, 5.36, 38.76], [-4.47, 3.06, 38.66], [-1.72, 3.06, 38.67], [-3.09, 5.37, 38.67], [-3.08, 6.91, 36.42], [-1.72, 4.61, 36.48], [-4.46, 4.61, 36.48], [-0.35, 6.92, 36.47], [-3.09, 3.86, 34.37], [-7.21, 1.55, 34.27], [-1.72, 6.16, 34.28], [-0.34, 3.86, 34.28], [-0.35, 5.43, 31.99], [-4.48, 3.09, 32.11], [-1.71, 3.09, 32.12], [-3.09, 5.42, 32.1], [-3.1, 6.97, 30.06], [-1.7, 4.66, 29.98], [-4.49, 4.66, 29.98], [-0.4, 6.97, 29.89], [-5.83, -0.79, 40.73], [-1.76, 1.48, 40.79], [-4.42, 1.49, 40.79], [-3.09, -0.77, 40.79], [-3.09, 0.75, 38.76], [-7.21, -1.55, 38.66], [-4.46, -1.55, 38.67], [-5.83, 0.76, 38.67], [-5.82, 2.3, 36.42], [-4.46, 0.0, 36.48], [-7.2, 0.0, 36.48], [-3.09, 2.31, 36.47], [-5.83, -0.75, 34.37], [-1.71, 1.55, 34.29], [-4.47, 1.56, 34.29], [-3.09, -0.75, 34.29], [-3.1, 0.82, 31.97], [-7.21, -1.52, 32.05], [-4.45, -1.51, 32.1], [-5.84, 0.81, 32.08], [-5.81, 2.38, 29.99], [-4.46, 0.07, 29.96], [-7.22, 0.06, 29.94], [-3.09, 2.38, 29.97]], "largest_force_eV_per_A": 0.079}, "run_times": ["structure search with the learned potential PET-MAD and D3 (136 atoms): 236 s on 16 vCPUs (AMD EPYC).", "r²SCAN+rVV10 potentials and edges of a bulk crystal in our DFT code (8 atoms): 18 s on 16 vCPUs (AMD EPYC).", "HSE06 band edges of a bulk crystal in our DFT code (8 atoms): 15 s on 16 vCPUs (AMD EPYC).", "r²SCAN+rVV10 relaxation of a slab in our DFT code, 3 runs (64 to 136 atoms): 37 to 419 s each on 16 vCPUs (AMD EPYC, Intel Xeon).", "r²SCAN+rVV10 single point of a slab in our DFT code (136 atoms): 211 s on 60 vCPUs (AMD EPYC).", "r²SCAN+rVV10 single point of a slab in our DFT code, 2 runs (64 to 72 atoms): 50 to 78 s each on 16 vCPUs (AMD EPYC, Intel Xeon)."]}